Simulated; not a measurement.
{"formula": "Tl2Ba4O6(CO3)", "space_group": "Cm", "property": "Bader charges", "method": {"name": "r²SCAN, with Bader's analysis of the density", "program": "our DFT code", "known_error": "In our tests on over 100 crystals, our DFT code's and VASP's mean charges of an element differed by 0.01 e in the median, and by about 0.3 e at most, in perchlorates, where our DFT code's match a calculation with all the electrons."}, "notes": ["Sites are numbered by element in the order of the structure's list, and are given only where an element's atoms differ by 0.05 e or more.", "A Bader charge is not an oxidation state: in a salt it's usually smaller, and in an alloy it also counts how the atoms share the space.", "Our own script averages the atoms' charges, and gives any maximum of the density on a bond between two like atoms of a non-metal or metalloid to those atoms.", "The values leave out spin–orbit coupling.", "The remaining notes are on the crystal's structure and ground state.", "The gap in r²SCAN is typically 20 to 30% too narrow, by our tests."], "caution": "The crystal's structure or ground state is in some doubt; see the notes after the results.", "structure": {"cell": {"a": 7.526, "b": 19.303, "c": 5.365, "beta": 134.35}, "sites": [["Tl", "4b", 0, 0.2482, 0], ["Ba", "4b", 0.0263, 0.1122, 0.5547], ["Ba", "4b", 0.0289, 0.3879, 0.5618], ["C", "2a", 0.5743, 0, 0.0665], ["O", "2a", 0.3421, 0, 0.7799], ["O", "2a", 0.6472, 0, 0.3669], ["O", "2a", 0.7393, 0, 0.0528], ["O", "4b", 0.0348, 0.1404, 0.069], ["O", "4b", 0.0364, 0.3548, 0.075], ["O", "4b", 0.0682, 0.2503, 0.6332]], "relaxed_in": "r²SCAN", "starting_structure": "a guess, made by putting other elements into another crystal's structure, and relaxing or resizing it with learned potentials"}, "values": {"mean_charges_e": {"Tl": 1.4, "Ba": 1.59, "C": 2.32, "O": -1.28}, "charges_of_unlike_sites_e": {"O1": -1.35, "O2": -1.35, "O3": -1.33, "O4": -1.24, "O5": -1.23, "O6": -1.26}, "mean_basin_volumes_Å3": {"Tl": 18.6, "Ba": 23.9, "C": 2.8, "O": 15.5}}, "ground_state": {"method": "r²SCAN", "program": "our DFT code", "energy_above_hull_meV_per_atom": 0, "magnetic_order": "none"}, "notes_on_the_results": {"notes": ["The remaining notes are on the crystal's structure and ground state.", "The crystal's relaxation moved far from the starting structure."]}, "run_times": {"this_property": ["Our DFT code, r²SCAN single point with Bader charges (16 atoms, 147 k-points): 24 s on 16 vCPUs (Intel Xeon)."]}}